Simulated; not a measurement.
{"property": "segregation of a dopant, solute or vacancy to a planar fault", "host": "ZnO", "host_structure": "wurtzite", "fault": "inversion domain boundary of the type IDB* on (1 0 -1 0)", "guest": "Li on a site of Zn, at a charge of −1", "series": ["Guests on sites of Zn at the inversion domain boundary of the type IDB* on (1 0 -1 0) in wurtzite ZnO"], "definition": "A segregation energy is that of the cell with the guest at a site, less that with it at the reference, 7.5 Å from the fault's middle. A negative one means that the fault binds the guest. The two elements change places across the boundary, and one side is shifted by c/2, so that as built no like atoms bond. The cell has a uniform background of opposite charge, and no free carriers. The record is for this charge alone, which needn't be the stable one.", "method": "r²SCAN, with plane waves and PAW, in a fixed periodic cell of 288 sites, in which the faults lie 17 Å apart and the guest 9.7 Å from its images. The learned potential PET-MAD, which knows no charge, relaxed 24 starts, with the guest or its neighbours pushed off each site. r²SCAN relaxed every atom, from each ideal site, shaken and without symmetry. The plane waves faded out smoothly about a cutoff of 540 eV, with Gaussian smearing of 0.01 eV, and energies are taken to zero width. The k-mesh was 2×2×1, shifted off Γ. The DFT code's search for lower electronic states ran on each final structure, and included magnetic ones. HSE06 and PBEsol repeated the main sites as single points on r²SCAN's structures, at 510 and 510 eV. The structures were scaled by 0.999 for PBEsol, which brings the pure host to that functional's own volume. There is no spin–orbit coupling, and no vibration or temperature. Neighbours are listed out to 2.40 Å, or to 1.22 times the nearest one's distance if that is more.", "known_errors": "No segregation energy has been checked against a measurement. Wider or longer cells moved ten guests' energies by 0.003 eV (3%) on average, and at most by 0.019. A search with about three times the starts, and harder shakes, changed one of 32 cases drawn at random by over 0.01 eV: an interstitial H, by 0.08. None of those guests had a lone pair.", "segregation_energy_on_the_site_nearest_the_fault's_middle_eV": {"r2SCAN": -0.064, "HSE06": -0.068, "PBEsol": -0.058}, "agreement": "The methods agree on the sign. They span 0.01, or 16% of their mean size.", "sites": [{"height_ang": -0.99, "segregation_energy_eV": {"r2SCAN": -0.064, "HSE06": -0.068, "PBEsol": -0.058}, "r2SCAN": {"without_the_guest": {"neighbours_ang": "2 O at 1.951, 1 O at 1.969, 1 O at 2.029", "bader_charge_e": 1.29}, "neighbours_ang": "2 O at 1.953, 1 O at 1.978, 1 O at 2.035", "move_off_the_site_ang": 0.04, "bader_charge_e": 0.9, "gap_on_a_mesh_that_misses_the_band_edges_eV": 1.62}}, {"height_ang": -1.89, "segregation_energy_eV": {"r2SCAN": 0.058, "HSE06": 0.06, "PBEsol": 0.055}, "r2SCAN": {"without_the_guest": {"neighbours_ang": "2 O at 1.952, 2 O at 1.980", "bader_charge_e": 1.3}, "neighbours_ang": "2 O at 1.943, 1 O at 1.957, 1 O at 1.993", "move_off_the_site_ang": 0.01, "bader_charge_e": 0.89, "gap_on_a_mesh_that_misses_the_band_edges_eV": 1.63}}, {"height_ang": -3.77, "segregation_energy_eV": {"r2SCAN": -0.015}, "r2SCAN": {"without_the_guest": {"neighbours_ang": "2 O at 1.969, 2 O at 1.976", "bader_charge_e": 1.29}, "neighbours_ang": "3 O at 1.971, 1 O at 1.983", "move_off_the_site_ang": 0.02, "bader_charge_e": 0.89, "gap_on_a_mesh_that_misses_the_band_edges_eV": 1.66}}, {"height_ang": -4.7, "segregation_energy_eV": {"r2SCAN": 0.013}, "r2SCAN": {"without_the_guest": {"neighbours_ang": "3 O at 1.970, 1 O at 1.979", "bader_charge_e": 1.29}, "neighbours_ang": "2 O at 1.969, 1 O at 1.974, 1 O at 1.981", "move_off_the_site_ang": 0.02, "bader_charge_e": 0.89, "gap_on_a_mesh_that_misses_the_band_edges_eV": 1.67}}, {"height_ang": -6.57, "segregation_energy_eV": {"r2SCAN": -0.004}, "r2SCAN": {"without_the_guest": {"neighbours_ang": "3 O at 1.970, 1 O at 1.978", "bader_charge_e": 1.29}, "neighbours_ang": "3 O at 1.973, 1 O at 1.978", "move_off_the_site_ang": 0.03, "bader_charge_e": 0.89, "gap_on_a_mesh_that_misses_the_band_edges_eV": 1.68}}, {"height_ang": -7.5, "role": "the reference", "stands_at_eV": 0.0, "r2SCAN": {"without_the_guest": {"neighbours_ang": "3 O at 1.970, 1 O at 1.979", "bader_charge_e": 1.29}, "neighbours_ang": "3 O at 1.973, 1 O at 1.978", "move_off_the_site_ang": 0.03, "bader_charge_e": 0.89, "gap_on_a_mesh_that_misses_the_band_edges_eV": 1.68}}], "clean_fault_r2SCAN": {"energy_mJ_per_m2": 167, "expansion_along_the_normal_ang": 0.059, "volume_for_each_site_ang3": 11.85}, "perfect_crystal_r2SCAN": {"space_group": "P6_3mc (186)", "unstrained_cell_to_which_the_indices_refer": {"a_ang": 3.236, "b_ang": 3.236, "c_ang": 5.212, "alpha": 90.0, "beta": 90.0, "gamma": 120.0}, "bulk_modulus_at_fixed_shape_and_sites_GPa": 150, "unstrained_gap_eV": 1.26}, "structures_r2SCAN": {"about": "The atoms are those nearest the guest, in Å from it, with z along the fault's normal.", "cell_ang": [[9.707, 0.0, 0.0], [0.0, 10.423, 0.0], [0.0, 0.0, 33.743]], "at_a_height_of_-0.99_ang": ["Li 0.000 0.000 0.000", "O 1.612 0.625 -0.906", "O -1.612 0.625 -0.907", "O 0.000 0.096 1.976", "O 0.000 -2.035 0.011", "Zn 0.000 -1.875 1.928", "Zn -1.595 2.561 -0.878", "Zn 1.595 2.560 -0.878", "Zn -1.601 -2.559 -0.886", "Zn 1.602 -2.560 -0.886", "Zn -1.603 0.004 -2.729", "Zn 1.604 0.004 -2.729", "Zn -3.196 0.043 -0.004", "Zn 3.197 0.043 -0.004", "O 0.000 3.271 -0.003", "Zn -1.595 0.678 2.844", "Zn 1.596 0.678 2.844"], "at_the_reference": ["Li 0.000 0.000 0.000", "O 1.620 0.628 0.933", "O -1.621 0.628 0.933", "O 0.000 -1.974 0.002", "O 0.000 0.629 -1.876", "Zn 0.000 -2.565 -1.828", "Zn 0.000 2.563 -1.834", "Zn 1.589 -2.564 0.913", "Zn -1.589 -2.565 0.913", "Zn 1.598 2.561 0.914", "Zn -1.598 2.561 0.914", "Zn 1.589 -0.001 -2.756", "Zn -1.590 -0.001 -2.756", "Zn 1.605 -0.001 2.750", "Zn -1.604 -0.001 2.750", "Zn 3.198 0.007 0.009", "Zn -3.198 0.007 0.009", "O 0.000 3.273 0.002"]}, "run_times": ["r²SCAN relaxation of the perfect crystal, in the DFT code (4 atoms): 13 s on 8 vCPUs (AMD EPYC).", "a search of a boundary's structures on the learned potential PET-MAD (48 atoms): 48 s on 16 vCPUs (Intel Xeon).", "r²SCAN relaxation of a fault, with single points of it and of the perfect crystal, in the DFT code (48 atoms): 242 s on 16 vCPUs (AMD EPYC).", "a search of a guest's sites and forms on the learned potential PET-MAD (288 atoms): 161 s on 16 vCPUs (AMD EPYC).", "r²SCAN runs of the wide cell without a guest, in the DFT code, 2 runs (288 atoms): 68 to 182 s each on 16 vCPUs (AMD EPYC, Intel Xeon).", "r²SCAN relaxation and single point of a guest at one site, in the DFT code, 6 runs (288 atoms): 854 to 1,302 s each on 16 vCPUs (AMD EPYC, Intel Xeon).", "HSE06 single points on r²SCAN's structures, in the DFT code (288 atoms): 120 s on one H100.", "PBEsol search for the perfect crystal's volume, in the DFT code (4 atoms): 4 s on 8 vCPUs (AMD EPYC).", "PBEsol single points on r²SCAN's structures, in the DFT code, 3 runs (288 atoms): 539 to 915 s each on 16 vCPUs (AMD EPYC 9755, Intel Xeon 6975P-C, Intel Xeon Platinum 8488C)."]}